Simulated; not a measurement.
{"formula": "Y2MgIrO6", "space_group": "P2_1/c", "property": "altermagnetism and spin splitting", "method": {"name": "r²SCAN", "program": "dft", "known_error": "Its classing of a given order agreed with a second analysis for all 137 antiferromagnets in our tests, so it is as sure as the calculated order and structure."}, "notes": ["The values leave out spin–orbit coupling.", "The remaining notes are on the crystal's structure and ground state.", "The ground state's band edges weren't searched for again with spin–orbit coupling, so its gap with that may be too wide. The ground state's two gaps alone don't show whether spin–orbit coupling has inverted the bands.", "The magnetic orders were compared without spin–orbit coupling, which is strong on Ir, and can change which is lowest.", "r²SCAN can choose the wrong magnetic order, or give one to a crystal that really has none."], "caution": "The crystal's structure or ground state is in some doubt; see the notes after the results.", "values": {"is_altermagnet": false, "largest_spin_moment_within_a_sphere_μB": 0.46, "best_other_order_less_best_altermagnet_meV_per_magnetic_atom": -3.2}, "structure": {"cell": {"a": 5.299, "b": 5.675, "c": 9.278, "beta": 124.97}, "sites": [["Y", "4e", 0.2726, 0.0747, 0.7473], ["Mg", "2a", 0, 0, 0], ["Ir", "2d", 0.5, 0, 0.5], ["O", "4e", 0.1337, 0.0417, 0.2533], ["O", "4e", 0.2463, 0.6968, 0.0606], ["O", "4e", 0.3789, 0.1999, 0.0601]], "relaxed_in": "r²SCAN", "starting_structure": "a guess, made by putting other elements into another crystal's structure, and relaxing or resizing it with learned potentials"}, "ground_state": {"method": "r²SCAN", "program": "dft", "energy_above_hull_meV_per_atom": 31, "magnetic_order": "antiferromagnetic"}, "notes_on_the_results": {"notes": ["In the calculated order, spins are opposed in all of the Ir–Ir pairs at 5.30 Å and in half at 5.43 Å. The real crystal's pattern can be another.", "It isn't an altermagnet, since a translation takes one spin's atoms to the other's, which makes the two spins' bands the same at every k-point. Of the orders that were searched, the best altermagnet lies 3.2 meV per Ir higher. That compares the best order of each sort on the structure and k-points of the search's rougher runs, and so leaves out what each gains by relaxing.", "The remaining notes are on the crystal's structure and ground state.", "Without a U, the gap in r²SCAN of a compound with moments on an open d shell can be several times too narrow."]}}